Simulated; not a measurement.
{"property": "nucleation of a metal on a surface: a small cluster, flat against heaped", "metal": "Co", "atoms": 3, "substrate": "α-cristobalite SiO₂(101) with 4.9 Si–H per nm²", "series": ["Co clusters on α-cristobalite SiO₂(101) with 4.9 Si–H per nm², by the number of atoms", "Clusters of 3 atoms on α-cristobalite SiO₂(101) with 4.9 Si–H per nm², by the metal", "Clusters of 3 Co atoms, by the substrate"], "slab": "The slab was cut from the bulk crystal, with two sheets of tetrahedra. Its lowest layers are held at the bulk's places, and their cut bonds are capped with H. Its top was annealed with the learned potential PET-MAD-S 1.6, and r²SCAN+rVV10 then chose among several forms. Its cell has 104 atoms.", "method": "Plane-wave PAW DFT, with a dipole correction, a 2×2 k-mesh and 0.03 eV of Gaussian smearing, from which the energies are extrapolated to none. r²SCAN+rVV10 (cutoff 570 eV) chose the structures. PBEsol (510 eV) and rev-vdW-DF2 (510 eV) relaxed those again wherever they give a value, with no wider search. All are on r²SCAN+rVV10's lattice. In the DFT code each final energy had a search for lower electronic states with collinear spins, which doesn't try every magnetic order. There is no spin–orbit, zero-point or thermal term, and no vibrations were calculated. The free atom is in each method's lowest state, which needn't be the real atom's.", "search": "The learned potentials PET-MAD-S v1.6.0 and PET-OMat-S v1.0.0 (with D3) and a third one relaxed 390 random, grown and altered starts, and any that split or came within 4.3 Å of its periodic image was dropped. r²SCAN+rVV10 at 450 eV on a 1×1 k-mesh shifted off Γ began to relax 21 of their low structures, and went on with 12, of which 4 had the full settings. A potential also chose some of the relaxations' steps, but every structure here ends on DFT's own forces (at most 0.06 eV/Å, or 0.08 in the other relaxed methods).", "definitions": "A cluster is heaped if an atom sits on top of others, or stands over 1.2 Å above one and clearly further from the slab, so an upright one counts. Any other is called flat, and can be tilted, puckered or even three-dimensional. Either may be a saddle. One under which a bond of the slab has parted counts apart, as reacted. Reactions, alloying and defects weren't searched for. But for their difference, the energies are of the lower of flat and heaped, and a positive binding is a gain.", "known_errors": "This method missed our own marks against measurements. In r²SCAN+rVV10, dimers' binding on metals had a median error of 47% (0.09 eV; always guessing the measured median gives 34%), too strong in 6 of 14, with the right sign in 10 of 11 changes over 0.1 eV. Lone atoms' binding, nearly all on metals, had a median error of 26% (0.53 eV; always guessing the measured median gives 15%), too strong in 21 of 26, with the right sign in 48 of 62 changes over 0.1 eV. Whether the flat cluster of six is the lower gave the observed wetting in 50 of 59 pairs, and wrongly said 'wets' in 9 and 'does not wet' in 0, while guessing that metals alone are wetted gets 50. No nitride, silica or passivated face was among these. A search of twice the effort from another seed, on 25 random pairs of this sort, ended over 0.1 eV lower for 8 of 129 structures and as much higher for 1 (by at most 1.2 eV, or 11% of that one's binding against free atoms). It found 6 forms that the first hadn't, and missed 3. With a denser mesh (and a metal one layer thicker) or a wider sheet, the binding per atom of 12 clusters of four against free atoms moved by at most 0.09 eV (2%). Heaped less flat moved by at most 0.11 eV (10% of its mean size), but for one case whose new search missed the lowest heap, by 2.0 eV.", "doubts": ["Some of these results are doubtful; see the notes after them."], "energies_eV": {"heaped less flat, for the whole cluster (positive if flat is lower)": {"r²SCAN+rVV10": 0.82}, "binding per atom, against lone adatoms": {"r²SCAN+rVV10": 1.61, "PBEsol": 2.48, "rev-vdW-DF2": 2.13}, "binding of the last atom, against a lone adatom": {"r²SCAN+rVV10": 2.5, "PBEsol": 3.98, "rev-vdW-DF2": 3.3}, "energy per atom over the bulk metal": {"r²SCAN+rVV10": 2.85, "PBEsol": 2.92, "rev-vdW-DF2": 2.84}, "binding per atom, against free atoms": {"r²SCAN+rVV10": 2.04, "PBEsol": 2.9, "rev-vdW-DF2": 2.33}}, "agreement_on_the_sign": {"binding per atom, against lone adatoms": "all 3 methods agree"}, "changes_of_form": ["In PBEsol the heaped cluster didn't converge.", "In rev-vdW-DF2 the heaped cluster reacted with the surface.", "Of the flat structures that r²SCAN+rVV10 followed, 6 reacted with the surface. So the one that is given may be barely stable, or a saddle.", "Of the heaped structures that r²SCAN+rVV10 followed, 3 reacted with the surface. So the one that is given may be barely stable, or a saddle."], "reacted_over_the_lowest_intact_in_r²SCAN+rVV10_eV": -0.9, "structures_in_r²SCAN+rVV10": {"surface_cell_ang": [[12.86, 0.0], [-2.05, 12.69]], "flat": {"shape": "planar", "raised_atoms": 0, "distances_between_neighbours_ang": [2.22, 2.23, 2.44], "each_atom's_nearest_in_the_slab_ang": ["H 1.57, Si 2.23", "H 1.60, Si 2.28", "O 2.07"], "heights_over_the_clean_slab's_highest_atom_but_H_ang": [1.47, 1.49, 1.45], "largest_move_of_a_slab_atom_but_H_ang": 0.61, "bader_charge_e": 0.27, "atoms'_Hirshfeld_moments_muB": [1.5, 1.6, 2.0], "moment_of_the_cell_muB": 5.0, "highest_filled_and_lowest_empty_level_on_the_mesh_from_the_vacuum_eV": [-4.41, -3.04], "binding_within_the_cluster_lifted_off_and_frozen_eV": 4.36, "binding_of_that_frozen_cluster_to_the_slab_eV": 1.77, "distance_to_its_periodic_image_ang": 10.7, "atoms_from_its_middle_ang": ["Co 1.32 -0.36 0.00", "Co -0.49 1.28 0.02", "Co -0.83 -0.92 -0.02"], "nearest_slab_atoms_ang": ["H 2.70 -1.00 -0.38", "H -1.46 2.44 -0.52", "O -1.92 -1.92 -1.47", "Si 1.88 -1.48 -1.85", "Si -1.63 1.57 -1.94", "Si -0.95 -1.31 -2.69", "H 1.85 2.73 -0.18", "O -0.89 0.30 -2.66", "O 0.49 -2.00 -2.60", "O 2.55 -0.44 -2.93"]}, "heaped": {"shape": "planar", "raised_atoms": 2, "distances_between_neighbours_ang": [2.22, 2.24, 2.32], "each_atom's_nearest_in_the_slab_ang": ["H 3.42", "H 3.01, H 3.43, H 3.46", "H 1.65, O 2.23, Si 2.42"], "heights_over_the_clean_slab's_highest_atom_but_H_ang": [2.98, 3.43, 1.45], "largest_move_of_a_slab_atom_but_H_ang": 0.23, "bader_charge_e": 0.1, "atoms'_Hirshfeld_moments_muB": [2.6, 2.6, 1.8], "moment_of_the_cell_muB": 7.0, "highest_filled_and_lowest_empty_level_on_the_mesh_from_the_vacuum_eV": [-4.06, -2.86], "binding_within_the_cluster_lifted_off_and_frozen_eV": 4.38, "binding_of_that_frozen_cluster_to_the_slab_eV": 0.93, "distance_to_its_periodic_image_ang": 11.3, "atoms_from_its_middle_ang": ["Co 1.07 0.67 0.36", "Co -0.61 -0.85 0.81", "Co -0.46 0.18 -1.17"], "nearest_slab_atoms_ang": ["H -1.95 0.88 -1.26", "O 0.44 -0.79 -2.96", "Si -1.79 1.48 -2.71", "O -0.61 2.59 -2.68", "O -1.68 0.41 -3.94", "Si -0.66 -0.82 -4.19", "Si 1.84 -1.61 -2.61", "H 1.71 -2.25 -1.30", "H -1.89 -2.78 -1.75"]}, "reacted": {"shape": "planar", "distances_between_neighbours_ang": [2.27, 2.32, 2.37], "each_atom's_nearest_in_the_slab_ang": ["H 1.75, H 1.78, O 2.09", "H 1.51, H 1.70, Si 2.26", "H 1.82, Si 2.28"], "heights_over_the_clean_slab's_highest_atom_but_H_ang": [1.23, 1.72, 1.95], "slab_bonds_parted": {"H–Si": 2}, "largest_move_of_a_slab_atom_but_H_ang": 0.27, "bader_charge_e": 0.76, "atoms'_Hirshfeld_moments_muB": [1.7, 1.5, 1.9], "moment_of_the_cell_muB": 5.0, "highest_filled_and_lowest_empty_level_on_the_mesh_from_the_vacuum_eV": [-4.39, -3.07], "distance_to_its_periodic_image_ang": 10.5, "atoms_from_its_middle_ang": ["Co -0.06 1.24 -0.40", "Co -1.15 -0.68 0.09", "Co 1.21 -0.56 0.31"], "nearest_slab_atoms_ang": ["H -2.19 -1.67 -0.41", "H -0.19 0.30 1.10", "H -1.29 2.48 -0.41", "O 1.09 1.22 -2.15", "Si -1.42 -1.50 -1.99", "Si 2.32 0.18 -1.53", "Si -1.28 3.23 -1.77", "Si -0.11 0.99 -3.23", "O -1.18 2.19 -3.00", "O -0.55 -2.88 -2.18", "O -0.81 -0.45 -3.11", "O -0.07 4.29 -1.66", "O 2.59 -0.92 -2.74"]}}, "lone_adatom": {"binding_against_the_free_atom_eV": {"r²SCAN+rVV10": 0.44, "PBEsol": 0.42, "rev-vdW-DF2": 0.2}, "in_r²SCAN+rVV10": {"each_atom's_nearest_in_the_slab_ang": ["O 2.29, O 2.49"], "heights_over_the_clean_slab's_highest_atom_but_H_ang": [1.13], "largest_move_of_a_slab_atom_but_H_ang": 0.17, "bader_charge_e": 0.11, "atoms'_Hirshfeld_moments_muB": [2.7], "moment_of_the_cell_muB": 3.0, "highest_filled_and_lowest_empty_level_on_the_mesh_from_the_vacuum_eV": [-3.62, -2.09]}}, "free_atom's_unpaired_electrons": {"r²SCAN+rVV10": 3.0, "PBEsol": 3.0, "rev-vdW-DF2": 3.0, "HSE06+D3(BJ)": 3.0}, "bulk_metal_cohesive_energy_eV": {"r²SCAN+rVV10": 4.89, "PBEsol": 5.82, "rev-vdW-DF2": 5.17}, "fcc_Co_over_the_hcp_that_is_the_reference_eV": {"r²SCAN+rVV10": -0.04, "PBEsol": 0.02, "rev-vdW-DF2": 0.02}, "clean_slab_in_r²SCAN+rVV10": {"band_edges_from_the_vacuum_on_a_2x2_mesh_through_Gamma_eV": [-8.14, -0.75]}, "other_runs": "Those of the lone adatom, the clean slab and the other references are in this pair's record of two atoms, and each smaller cluster's in its own.", "notes_on_the_results": {"doubts": ["With 1, 2 and 3 Co a reacted structure lies lower in r²SCAN+rVV10, so the intact ones that the energies use are only metastable.", "The program questioned the state or energy of the lone adatom in HSE06+D3(BJ) (dispersion_reference_change)."]}, "run_times": ["relaxations with a learned potential, and not DFT, 4 runs (107 atoms): 1 to 18 s each on one shared H100.", "search for a cluster's structures on the learned potential PET-MAD-S v1.6.0 (107 atoms): 717 s on 8 vCPUs (AMD EPYC).", "search for a cluster's structures on the learned potential PET-OMat-S v1.0.0 (107 atoms): 773 s on 8 vCPUs (AMD EPYC).", "r²SCAN+rVV10 points of a first look at a cluster, in the DFT code, 12 runs (107 atoms): 113 to 584 s each on 8 vCPUs (AMD EPYC, Intel Xeon).", "r²SCAN+rVV10 points of a first look at a cluster (first steps chosen on PET-MAD-S v1.6.0, corrected to them), in the DFT code, 5 runs (107 atoms): 151 to 600 s each on 8 vCPUs (AMD EPYC, AMD EPYC 9755, Intel Xeon).", "r²SCAN+rVV10 points of a first look at a cluster (first steps chosen on PET-OMat-S v1.0.0, corrected to them), in the DFT code, 4 runs (107 atoms): 250 to 731 s each on 8 vCPUs (AMD EPYC, AMD EPYC 9755, Intel Xeon).", "r²SCAN+rVV10 points that relax a cluster, in the DFT code, 6 runs (107 atoms): 339 to 1,401 s each on 8 vCPUs (Intel Xeon).", "r²SCAN+rVV10 points that relax a cluster (first steps chosen on PET-MAD-S v1.6.0, corrected to them), in the DFT code, 4 runs (107 atoms): 884 to 1,687 s each on 8 vCPUs (Intel Xeon).", "r²SCAN+rVV10 points that relax a cluster (first steps chosen on PET-OMat-S v1.0.0, corrected to them), in the DFT code, 2 runs (107 atoms): 914 to 1,794 s each on 8 vCPUs (Intel Xeon).", "r²SCAN+rVV10 points that relax a cluster, with the search for lower states, in the DFT code, 3 runs (107 atoms): 888 to 1,579 s each on 16 vCPUs (Intel Xeon).", "r²SCAN+rVV10 points that relax a cluster, with the search for lower states (first steps chosen on PET-MAD-S v1.6.0, corrected to them), in the DFT code (107 atoms): 522 s on 16 vCPUs (AMD EPYC).", "PBEsol points that relax a cluster, with the search for lower states, in the DFT code, 4 runs (107 atoms): 469 to 2,352 s each on 16 vCPUs (AMD EPYC, Intel Xeon).", "rev-vdW-DF2 points that relax a cluster, with the search for lower states, in the DFT code, 3 runs (107 atoms): 249 to 1,609 s each on 16 vCPUs (AMD EPYC, Intel Xeon).", "r²SCAN+rVV10 single points of a cluster lifted off its slab, with the search for lower states, in the DFT code, 2 runs (3 atoms): 354 to 1,352 s each on 8 vCPUs (AMD EPYC, Intel Xeon)."]}